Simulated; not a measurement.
{"series": "Wet etching by HF₂⁻, with 3 further water molecules: SiF₃ bound to a larger piece of Si or SiGe", "what_changes": "the group that leaves", "about": "These values are gathered from the members' own records, and the series may have further members that aren't given here. A pair of members is compared in the methods that have both. The methods disagree on it if two put it in opposite orders, each by more than any stated margin, and it's otherwise too close to tell if one is within that margin. Signs are counted likewise. A percentage is null where the mean size is within the margin. Agreement between methods doesn't show that they're right.", "quantities": [{"quantity": "the free-energy barrier at 25 °C, in kJ/mol, as the largest rise from the separate reactants, their complex or an intermediate", "methods_and_checks": ["Each cluster is a free molecule, whose name gives the bond that breaks after a dash, or as atoms 1 and 2 of its SMILES, and one step's rate isn't a film's etch rate. The functionals' values are def2-TZVPD single points by PySCF 2.15.1, in SMD water unless another continuum is named, on B3LYP-D4's structures, which a learned potential proposed, and with B3LYP-D4's vibrations. Any CCSD(T) is Psi4 1.11's DLPNO, with MP2's correction to the basis limit and ωB97M-V's solvation. The separate reactants are the cluster alone, and the etchant with its waters, each at 1 mol/L but for water, which is pure. Every method's barrier is along the path whose top is the lowest found by ωB97M-V, though it may start from a minimum beside that path, and every method's highest free energy is on that same path, which needn't be the lowest by the other methods. These calculations missed their check against measurements. ωB97M-V's barriers are 13 kJ/mol (17%) off on average for molecules in water, and order 49 of 53 clearly different pairs rightly, but its differences are about as far off as the measured ones are large. Against films' etch rates it's 27 kJ/mol (30%) off for Si, Ge and their compounds, and 44 (54%) too low for metals' oxides. It orders only 24 of 35 clear pairs of films rightly, and wrongly makes nitride faster than silica in dilute HF, and Ge slower than Si in H₂O₂."], "members": [{"member": "SiF₃–SiH₃", "note": "Associative.", "ωB97M-V": 58.4, "PBE0-D3(BJ)": 63.3, "r²SCAN-D4": 52.2, "LC-ωPBE-D3(BJ)": 77.1, "CCSD(T)": 69.9, "ωB97M-V in C-PCM": 64.1}, {"member": "SiF₃–SiH₂SiH₃", "note": "Associative.", "ωB97M-V": 52.2, "PBE0-D3(BJ)": 60.0, "r²SCAN-D4": 46.1, "LC-ωPBE-D3(BJ)": 74.5, "CCSD(T)": 61.6, "ωB97M-V in C-PCM": 58.8}, {"member": "SiF₃–SiH(SiH₃)₂", "note": "Associative.", "ωB97M-V": 44.5, "PBE0-D3(BJ)": 50.0, "r²SCAN-D4": 39.6, "LC-ωPBE-D3(BJ)": 68.0, "ωB97M-V in C-PCM": 52.5}, {"member": "SiF₃–Si(SiH₃)₂GeH₃", "note": "Associative. Its record lists a doubt.", "ωB97M-V": 31.5, "PBE0-D3(BJ)": 38.2, "r²SCAN-D4": 28.5, "LC-ωPBE-D3(BJ)": 53.1, "ωB97M-V in C-PCM": 40.2}, {"member": "SiF₃–Si(SiH₃)(GeH₃)₂", "note": "Associative. Its record lists a doubt.", "ωB97M-V": 31.7, "PBE0-D3(BJ)": 40.0, "r²SCAN-D4": 29.3, "LC-ωPBE-D3(BJ)": 58.2, "ωB97M-V in C-PCM": 40.9}, {"member": "SiF₃–Ge(SiH₃)₃", "note": "Associative. Its record lists a doubt.", "ωB97M-V": 29.4, "PBE0-D3(BJ)": 36.4, "r²SCAN-D4": 26.7, "LC-ωPBE-D3(BJ)": 38.0, "ωB97M-V in C-PCM": 31.8}, {"member": "SiF₃–Ge(GeH₃)₃", "note": "Associative. Its record lists a doubt.", "ωB97M-V": 40.9, "PBE0-D3(BJ)": 41.5, "r²SCAN-D4": 35.9, "LC-ωPBE-D3(BJ)": 44.2, "ωB97M-V in C-PCM": 45.3}], "agreement": {"margin": 4.0, "all methods": {"on_each_member's_sign": {"agree": 7, "disagree": 0}, "on_each_pair's_order": {"agree": 14, "disagree": 2, "too_close_to_tell": 5}}, "PBE0-D3(BJ) against ωB97M-V": {"on_each_member's_sign": {"agree": 7, "disagree": 0}, "on_each_pair's_order": {"agree": 14, "disagree": 0, "too_close_to_tell": 7}, "mean_difference": 5.83, "mean_absolute_difference_as_percent_of_the_mean_size": 14.1, "mean_absolute_difference_in_changes_between_members_as_percent_of_their_mean_size": 21.5}, "r²SCAN-D4 against ωB97M-V": {"on_each_member's_sign": {"agree": 7, "disagree": 0}, "on_each_pair's_order": {"agree": 17, "disagree": 0, "too_close_to_tell": 4}, "mean_difference": -4.33, "mean_absolute_difference_as_percent_of_the_mean_size": 10.5, "mean_absolute_difference_in_changes_between_members_as_percent_of_their_mean_size": 14.3}, "LC-ωPBE-D3(BJ) against ωB97M-V": {"on_each_member's_sign": {"agree": 7, "disagree": 0}, "on_each_pair's_order": {"agree": 14, "disagree": 2, "too_close_to_tell": 5}, "mean_difference": 17.8, "mean_absolute_difference_as_percent_of_the_mean_size": 43.1, "mean_absolute_difference_in_changes_between_members_as_percent_of_their_mean_size": 72.9}, "ωB97M-V in C-PCM against ωB97M-V": {"on_each_member's_sign": {"agree": 7, "disagree": 0}, "on_each_pair's_order": {"agree": 17, "disagree": 0, "too_close_to_tell": 4}, "mean_difference": 6.43, "mean_absolute_difference_as_percent_of_the_mean_size": 15.6, "mean_absolute_difference_in_changes_between_members_as_percent_of_their_mean_size": 22.2}, "CCSD(T) against ωB97M-V": {"on_each_member's_sign": {"agree": 2, "disagree": 0}, "on_each_pair's_order": {"agree": 1, "disagree": 0}, "mean_difference": 10.5, "mean_absolute_difference_as_percent_of_the_mean_size": 18.9, "mean_absolute_difference_in_changes_between_members_as_percent_of_their_mean_size": 33.9}}}, {"quantity": "the path's highest free energy above the separate reactants at 25 °C, in kJ/mol", "methods_and_checks": ["Each cluster is a free molecule, whose name gives the bond that breaks after a dash, or as atoms 1 and 2 of its SMILES, and one step's rate isn't a film's etch rate. The functionals' values are def2-TZVPD single points by PySCF 2.15.1, in SMD water unless another continuum is named, on B3LYP-D4's structures, which a learned potential proposed, and with B3LYP-D4's vibrations. Any CCSD(T) is Psi4 1.11's DLPNO, with MP2's correction to the basis limit and ωB97M-V's solvation. The separate reactants are the cluster alone, and the etchant with its waters, each at 1 mol/L but for water, which is pure. Every method's barrier is along the path whose top is the lowest found by ωB97M-V, though it may start from a minimum beside that path, and every method's highest free energy is on that same path, which needn't be the lowest by the other methods. These calculations missed their check against measurements. ωB97M-V's barriers are 13 kJ/mol (17%) off on average for molecules in water, and order 49 of 53 clearly different pairs rightly, but its differences are about as far off as the measured ones are large. Against films' etch rates it's 27 kJ/mol (30%) off for Si, Ge and their compounds, and 44 (54%) too low for metals' oxides. It orders only 24 of 35 clear pairs of films rightly, and wrongly makes nitride faster than silica in dilute HF, and Ge slower than Si in H₂O₂."], "members": [{"member": "SiF₃–SiH₃", "ωB97M-V": 53.0, "PBE0-D3(BJ)": 60.3, "r²SCAN-D4": 39.6, "LC-ωPBE-D3(BJ)": 77.1, "CCSD(T)": 69.9, "ωB97M-V in C-PCM": 57.6}, {"member": "SiF₃–SiH₂SiH₃", "ωB97M-V": 45.2, "PBE0-D3(BJ)": 54.2, "r²SCAN-D4": 33.0, "LC-ωPBE-D3(BJ)": 71.8, "CCSD(T)": 61.6, "ωB97M-V in C-PCM": 51.1}, {"member": "SiF₃–SiH(SiH₃)₂", "ωB97M-V": 30.5, "PBE0-D3(BJ)": 38.4, "r²SCAN-D4": 27.0, "LC-ωPBE-D3(BJ)": 58.2, "ωB97M-V in C-PCM": 39.9}, {"member": "SiF₃–Si(SiH₃)₂GeH₃", "ωB97M-V": 31.5, "PBE0-D3(BJ)": 38.2, "r²SCAN-D4": 28.5, "LC-ωPBE-D3(BJ)": 51.5, "ωB97M-V in C-PCM": 33.5}, {"member": "SiF₃–Si(SiH₃)(GeH₃)₂", "ωB97M-V": 28.0, "PBE0-D3(BJ)": 38.4, "r²SCAN-D4": 26.3, "LC-ωPBE-D3(BJ)": 58.2, "ωB97M-V in C-PCM": 33.0}, {"member": "SiF₃–Ge(SiH₃)₃", "ωB97M-V": 29.4, "PBE0-D3(BJ)": 36.4, "r²SCAN-D4": 26.7, "LC-ωPBE-D3(BJ)": 38.0, "ωB97M-V in C-PCM": 31.8}, {"member": "SiF₃–Ge(GeH₃)₃", "ωB97M-V": 40.9, "PBE0-D3(BJ)": 41.5, "r²SCAN-D4": 35.9, "LC-ωPBE-D3(BJ)": 44.2, "ωB97M-V in C-PCM": 45.3}], "agreement": {"margin": 4.0, "all methods": {"on_each_member's_sign": {"agree": 7, "disagree": 0}, "on_each_pair's_order": {"agree": 10, "disagree": 3, "too_close_to_tell": 8}}, "PBE0-D3(BJ) against ωB97M-V": {"on_each_member's_sign": {"agree": 7, "disagree": 0}, "on_each_pair's_order": {"agree": 12, "disagree": 0, "too_close_to_tell": 9}, "mean_difference": 6.99, "mean_absolute_difference_as_percent_of_the_mean_size": 18.9, "mean_absolute_difference_in_changes_between_members_as_percent_of_their_mean_size": 29.8}, "r²SCAN-D4 against ωB97M-V": {"on_each_member's_sign": {"agree": 7, "disagree": 0}, "on_each_pair's_order": {"agree": 13, "disagree": 0, "too_close_to_tell": 8}, "mean_difference": -5.93, "mean_absolute_difference_as_percent_of_the_mean_size": 16.1, "mean_absolute_difference_in_changes_between_members_as_percent_of_their_mean_size": 47.9}, "LC-ωPBE-D3(BJ) against ωB97M-V": {"on_each_member's_sign": {"agree": 7, "disagree": 0}, "on_each_pair's_order": {"agree": 12, "disagree": 3, "too_close_to_tell": 6}, "mean_difference": 20.1, "mean_absolute_difference_as_percent_of_the_mean_size": 54.4, "mean_absolute_difference_in_changes_between_members_as_percent_of_their_mean_size": 107.3}, "ωB97M-V in C-PCM against ωB97M-V": {"on_each_member's_sign": {"agree": 7, "disagree": 0}, "on_each_pair's_order": {"agree": 15, "disagree": 0, "too_close_to_tell": 6}, "mean_difference": 4.81, "mean_absolute_difference_as_percent_of_the_mean_size": 13.0, "mean_absolute_difference_in_changes_between_members_as_percent_of_their_mean_size": 25.5}, "CCSD(T) against ωB97M-V": {"on_each_member's_sign": {"agree": 2, "disagree": 0}, "on_each_pair's_order": {"agree": 1, "disagree": 0}, "mean_difference": 16.7, "mean_absolute_difference_as_percent_of_the_mean_size": 33.9, "mean_absolute_difference_in_changes_between_members_as_percent_of_their_mean_size": 6.4}}}]}